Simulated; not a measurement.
{"material": "P4₂/mnm SnO₂(110) on Imma Ca₃GeO(121)", "family": "junctions of semiconductors and insulators", "design": {"substrate": "Ca3GeO", "film": "SnO2", "fit": 1}, "method": "One abrupt interface between two stoichiometric slabs in vacuum, at 0 K, with the film strained to the substrate. Indices are on the axes of each space group's standard setting. Each crystal was relaxed beforehand in r²SCAN+rVV10 in VASP. The learned potential PET-MAD ranked its faces and endings, and with D3 chose the arrangement, and but for magnetic metals and some other magnets set the film's thinning and inner displacements and each slab's far face, which DFT holds as they are. r²SCAN+rVV10 in our DFT code (PAW, 480 eV, dipole correction) relaxed up to 6 Å on each side of the interface, and the same atoms of each slab alone, for up to three pairs of endings. The values are those of the pair with the highest work of separation less the cost of its two cuts, which is the potential's less what the bare slabs gain in DFT. Band edges are those of the unstrained bulk crystals in HSE06, plus any spin–orbit shift from r²SCAN in VASP, lined up by the atoms' potentials in each slab's middle, and followed to the interface along any field there.", "check_against_measurements": {"summary": "The valence offsets were compared with published measurements on 103 pairs, whatever face was measured, and the conduction offsets on 40, many of them derived from measured gaps. They were 0.91 and 0.93 eV off (root mean square). Half of the valence offsets were within 0.38 eV, but 19 missed by over 1 eV, and the worst by 3.9 eV. Sorted afterwards, those with a face that is said to be made neutral by a partly filled plane, or with a warning of a field, did no better than predicting no change, and those with a gap of over 6 eV were about 1.2 eV off. The work and the dipole are unchecked. About a fifth of the library was added after this comparison: most of its magnets, ordered alloys and semimetals, every crystal of over 24 atoms, and those with Pr, Nd or a noble gas.", "properties": {"valence offset": {"bar": "missed, with a mean error in a change of 0.92 eV, against a bar of 0.35 and 1.76 for predicting no change", "least_change_taken_as_resolved": "0.95 eV"}, "conduction offset": {"bar": "missed, with a mean error in a change of 0.70 eV, against a bar of 0.35 and 1.42 for predicting no change", "least_change_taken_as_resolved": "0.95 eV"}}}, "known_limit": "Our DFT code often warns that a k-mesh, which is shifted off Γ, lacks the crystal's symmetry. For 107 bulk crystals with that warning, the HSE06 gaps were within 0.1 eV of VASP's. Its effect on the slabs is untested.", "warnings": ["Nothing tests how far the two crystals would react in time, or whether this interface could be grown. Other faces, endings or oxygen contents can give very different values."], "caution": "Some of these results are doubtful; see the notes after them.", "substrate": {"formula": "Ca3GeO", "space_group": "Imma", "lattice_lengths_A": [6.639, 9.387, 6.67], "face": "(121)", "cells_in_the_ending": 1, "outer_planes_before_relaxing": "Ca₂, Ca₂Ge₂O₂ at 1.5 Å (the cut goes through a plane of Ca₄, and leaves it partly filled, with Ca₂)", "on_the_relaxed_bare_face": "each element's outermost atom lies at a depth of 0.0 Å for Ca, 1.2 Å for O and 1.4 Å for Ge", "hse06_gap_eV": 0.61, "r2scan_rvv10_gap_without_spin_orbit_coupling_eV": 0.4, "spin_orbit_coupling_included": true, "bare_ionisation_energy_eV": 1.87, "bare_electron_affinity_eV": 1.26}, "film": {"formula": "SnO2", "space_group": "P4_2/mnm", "lattice_lengths_A": [4.752, 4.752, 3.205], "face": "(110)", "cells_in_the_ending": 1, "outer_planes_before_relaxing": "O, Sn₂O₂ at 1.3 Å, O at 2.6 Å", "on_the_relaxed_bare_face": "each element's outermost atom lies at a depth of 0.0 Å for O and 1.2 Å for Sn", "note": "The lattice lengths are the unstrained crystal's, and the bare levels the strained film's.", "hse06_gap_eV": 2.85, "r2scan_rvv10_gap_without_spin_orbit_coupling_eV": 1.75, "spin_orbit_coupling_included": true, "bare_ionisation_energy_eV": 9.28, "bare_electron_affinity_eV": 6.42}, "fit": "3 cells of SnO₂(110) on 1 of Ca₃GeO(121), with [1-10] along [1-11], in 62.5 Å² and 178 atoms; the film is strained by −1.1% and −2.1% in the plane and +1.0% along its normal", "values": {"valence_offset_eV": -3.78, "conduction_offset_eV": -1.54, "work_of_separation_J_per_m2": 1.9, "shortest_distance_across_A": 2.29, "interface_dipole_eV": 3.62, "alignment": "a broken gap (type III), with the lower conduction edge in SnO₂ and the higher valence edge in Ca₃GeO"}, "standard_errors": {"valence_offset_eV": 0.2, "conduction_offset_eV": 0.2, "interface_dipole_eV": 0.2}, "definitions": {"valence_offset_eV": "The film's valence edge less the substrate's.", "conduction_offset_eV": "The film's conduction edge less the substrate's.", "work_of_separation_J_per_m2": "The energy to part the interface into two relaxed slabs, with the film still strained.", "shortest_distance_across_A": "The shortest distance between an atom of the substrate and one of the film.", "interface_dipole_eV": "How far joining raises the film's levels against the substrate's, from where a common vacuum level puts them.", "standard_errors": "Rough allowances for tied endings, a field in a slab, charge in r²SCAN's bands or a semimetal's gap on the k-mesh. They aren't statistical, and leave out the method's own error."}, "search": ["the learned potential PET-MAD, with D3's dispersion, relaxed 32 placings of 2 pairs of endings, and has a work of separation of 2.04 J/m² for this one", "Ca₃GeO ends, before relaxing and in one cell of its face, in Ca₂, Ca₂Ge₂O₂ at 1.5 Å (the cut goes through a plane of Ca₄, and leaves it partly filled, with Ca₂)", "SnO₂ ends, before relaxing and in one cell of its face, in O, Sn₂O₂ at 1.3 Å, O at 2.6 Å"], "other_endings": ["in the same DFT with Ca₃GeO ending in Ca₂, Ca₂Ge₂O₂ at 1.8 Å (the cut goes through a plane of Ca₄, and leaves it partly filled, with Ca₂), which ranks 0.11 J/m² behind: valence offset −3.76 eV, conduction offset −1.52 eV, dipole +3.62 eV and work of separation 1.88 J/m², with a bare ionisation energy of 1.89 eV for Ca₃GeO and O–Ca nearest across (its joined cell's furthest atom, of Sn, moved 1.14 Å; less sure, for a field in a slab and charge in r²SCAN's own bands)"], "bonding": "shortest distance across 2.29 Å (O–Ca, the film's atom first); contacts within 1.17 times their covalent radii and 0.7 Å of both atoms' shortest: O–Ca 11.2 per nm² at 2.29–2.44 Å, Sn–Ge 1.6 per nm² at 2.77 Å", "structure": {"cell_A": [[6.646, 0.0, 0.0], [-0.031, 9.411, 0.0], [0.0, 0.0, 57.6]], "symbols": "Ca Ca Ca Ge O O Ge Ca Ca Ca Ca Ca Ca Ge O O Ge Ca Ca Ca Ca Ca Ca Ge O O Ge Ca Ca Ca Ca Ca Ca Ge O O Ge Ca Ca Ca Ca Ca Ca Ge O O Ge Ca Ca Ca Ca Ca Ca Ge O O Ge Ca Ca Ca Ca Ca Ca Ge O O Ge Ca Ca Ca O Sn Sn O O O O Sn Sn O O O O Sn Sn O O O O Sn Sn O O O O Sn Sn O O O O Sn Sn O O O O Sn Sn O O O O Sn Sn O O O O Sn Sn O O O O Sn Sn O O O O Sn Sn O O O O Sn Sn O O O O Sn Sn O O O O Sn Sn O O O O Sn Sn O O O O Sn Sn O O O O Sn Sn O O O O Sn Sn O O O", "substrate_atoms": 70, "positions_from_the_learned_potential_A": [[4.38, 9.37, 7.07], [2.3, 4.64, 7.07], [6.58, 6.98, 8.22], [3.36, 6.98, 8.45], [0.32, 4.64, 8.27], [6.35, 9.33, 8.26], [3.34, 2.27, 8.43], [0.11, 2.27, 8.3], [4.92, 4.6, 9.7], [1.77, 9.24, 9.7], [1.56, 4.78, 10.18], [5.13, 9.37, 10.19], [3.22, 2.29, 11.51], [0.04, 2.29, 11.6], [3.3, 9.36, 11.63], [3.38, 4.64, 11.63], [0.02, 7.01, 11.61], [3.47, 7.0, 11.7], [1.52, 9.36, 13.11], [5.15, 4.45, 13.12], [4.88, 0.15, 13.4], [1.83, 4.66, 13.4], [6.51, 7.01, 14.77], [3.34, 7.01, 14.92], [0.02, 4.66, 14.92], [0.0, 9.37, 14.92], [3.35, 2.32, 14.92], [0.17, 2.31, 15.07], [4.85, 4.67, 16.44], [1.8, 9.17, 16.44], [1.53, 4.87, 16.72], [5.13, 9.37, 16.73], [3.2, 2.32, 18.1], [0.02, 2.31, 18.24], [3.32, 9.38, 18.24], [3.33, 4.67, 18.24], [-0.0, 7.03, 18.25], [3.47, 7.03, 18.39], [1.51, 9.38, 19.76], [5.13, 4.48, 19.76], [4.86, 0.17, 20.05], [1.81, 4.68, 20.05], [6.5, 7.04, 21.42], [3.32, 7.03, 21.56], [0.0, 4.68, 21.57], [-0.01, 9.39, 21.57], [3.33, 2.34, 21.57], [0.15, 2.33, 21.71], [4.84, 4.69, 23.08], [1.79, 9.19, 23.09], [1.52, 4.89, 23.37], [5.11, 9.4, 23.37], [3.23, 2.34, 24.77], [0.01, 2.35, 24.74], [3.32, 9.37, 24.87], [3.3, 4.73, 24.87], [-0.02, 7.07, 24.85], [3.43, 7.05, 25.05], [1.47, 0.17, 26.3], [5.15, 4.43, 26.31], [4.91, 0.18, 26.87], [1.72, 4.6, 26.86], [6.6, 7.06, 28.42], [3.3, 7.06, 28.35], [6.45, 4.7, 28.05], [0.15, 9.41, 28.05], [3.3, 2.36, 28.0], [0.04, 2.37, 28.83], [4.74, 4.56, 29.5], [1.89, 0.12, 29.5], [3.31, 7.07, 50.53], [-0.01, 7.07, 49.05], [3.31, 8.64, 49.34], [5.4, 8.64, 49.34], [1.23, 8.64, 49.32], [3.33, 7.07, 47.87], [-0.01, 7.07, 47.06], [3.32, 7.07, 45.82], [-0.01, 8.64, 45.72], [2.01, 8.64, 45.77], [4.62, 8.64, 45.76], [-0.0, 7.07, 44.45], [3.31, 7.07, 43.71], [-0.0, 7.07, 42.38], [3.31, 8.64, 42.38], [5.34, 8.63, 42.38], [1.28, 8.65, 42.38], [3.32, 7.07, 41.05], [-0.01, 7.07, 40.31], [3.32, 7.07, 38.99], [-0.01, 8.64, 38.99], [2.02, 8.63, 38.99], [4.61, 8.65, 38.98], [-0.0, 7.07, 37.66], [3.31, 7.07, 36.92], [-0.01, 7.07, 35.57], [3.31, 8.58, 35.59], [5.34, 8.64, 35.54], [1.27, 8.65, 35.53], [3.31, 7.07, 34.25], [-0.01, 7.07, 33.4], [3.31, 7.07, 31.11], [6.6, 8.64, 32.07], [2.05, 8.74, 31.72], [4.55, 8.65, 31.85], [-0.01, 7.07, 30.71], [3.33, 0.8, 50.53], [0.02, 0.8, 49.05], [3.34, 2.37, 49.34], [5.42, 2.37, 49.34], [1.25, 2.37, 49.32], [3.35, 0.8, 47.87], [0.01, 0.8, 47.06], [3.34, 0.8, 45.82], [0.01, 2.37, 45.72], [2.03, 2.36, 45.77], [4.64, 2.37, 45.76], [0.02, 0.8, 44.45], [3.34, 0.8, 43.71], [0.02, 0.8, 42.38], [3.34, 2.37, 42.38], [5.36, 2.36, 42.38], [1.31, 2.38, 42.38], [3.34, 0.8, 41.05], [0.01, 0.8, 40.31], [3.34, 0.8, 38.99], [0.01, 2.37, 38.99], [2.04, 2.36, 38.99], [4.63, 2.38, 38.98], [0.02, 0.8, 37.66], [3.34, 0.8, 36.92], [0.01, 0.79, 35.62], [3.33, 2.37, 35.72], [5.36, 2.37, 35.49], [1.3, 2.37, 35.49], [3.33, 0.81, 34.34], [6.62, 0.75, 33.46], [3.39, 0.76, 32.41], [0.0, 2.37, 32.19], [2.09, 2.34, 32.05], [4.57, 2.39, 32.04], [0.09, 0.9, 30.77], [3.32, 3.93, 50.53], [0.0, 3.94, 49.05], [3.32, 5.5, 49.34], [5.41, 5.5, 49.34], [1.24, 5.51, 49.32], [3.34, 3.93, 47.87], [-0.0, 3.93, 47.06], [3.33, 3.93, 45.82], [-0.0, 5.5, 45.72], [2.02, 5.5, 45.77], [4.63, 5.5, 45.76], [0.01, 3.93, 44.45], [3.33, 3.93, 43.71], [0.01, 3.94, 42.38], [3.32, 5.5, 42.38], [5.35, 5.49, 42.38], [1.29, 5.51, 42.38], [3.33, 3.93, 41.05], [0.0, 3.93, 40.31], [3.33, 3.94, 38.99], [0.0, 5.5, 38.99], [2.03, 5.49, 38.99], [4.62, 5.51, 38.98], [0.01, 3.93, 37.66], [3.33, 3.93, 36.92], [0.01, 3.94, 35.62], [3.32, 5.56, 35.59], [5.36, 5.49, 35.53], [1.29, 5.5, 35.54], [3.34, 3.92, 34.34], [0.04, 3.98, 33.46], [3.26, 3.97, 32.42], [0.03, 5.51, 32.07], [2.07, 5.5, 31.86], [4.57, 5.4, 31.72], [6.57, 3.83, 30.77]], "relaxed_positions_A": [[4.38, 9.37, 7.07], [2.3, 4.64, 7.07], [6.58, 6.98, 8.22], [3.36, 6.98, 8.45], [0.32, 4.64, 8.27], [6.35, 9.33, 8.26], [3.34, 2.27, 8.43], [0.11, 2.27, 8.3], [4.92, 4.6, 9.7], [1.77, 9.24, 9.7], [1.56, 4.78, 10.18], [5.13, 9.37, 10.19], [3.22, 2.29, 11.51], [0.04, 2.29, 11.6], [3.3, 9.36, 11.63], [3.38, 4.64, 11.63], [0.02, 7.01, 11.61], [3.47, 7.0, 11.7], [1.52, 9.36, 13.11], [5.15, 4.45, 13.12], [4.88, 0.15, 13.4], [1.83, 4.66, 13.4], [6.51, 7.01, 14.77], [3.34, 7.01, 14.92], [0.02, 4.66, 14.92], [0.0, 9.37, 14.92], [3.35, 2.32, 14.92], [0.17, 2.31, 15.07], [4.85, 4.67, 16.44], [1.8, 9.17, 16.44], [1.53, 4.87, 16.72], [5.13, 9.37, 16.73], [3.2, 2.32, 18.1], [0.02, 2.31, 18.24], [3.32, 9.38, 18.24], [3.33, 4.67, 18.24], [-0.0, 7.03, 18.25], [3.47, 7.03, 18.39], [1.51, 9.38, 19.76], [5.13, 4.48, 19.76], [4.86, 0.17, 20.05], [1.81, 4.68, 20.05], [6.5, 7.04, 21.42], [3.32, 7.03, 21.56], [0.0, 4.68, 21.57], [-0.01, 9.39, 21.57], [3.33, 2.34, 21.57], [0.15, 2.33, 21.71], [4.84, 4.69, 23.08], [1.79, 9.19, 23.09], [1.52, 4.89, 23.37], [5.11, 9.4, 23.37], [3.23, 2.34, 24.77], [0.01, 2.35, 24.75], [3.32, 9.38, 24.88], [3.3, 4.72, 24.88], [-0.02, 7.06, 24.87], [3.42, 7.05, 25.05], [1.46, 0.12, 26.29], [5.18, 4.48, 26.29], [4.89, 0.14, 26.89], [1.75, 4.63, 26.87], [6.6, 7.06, 28.36], [3.3, 7.06, 28.27], [6.47, 4.7, 28.03], [0.14, 9.41, 28.04], [3.3, 2.36, 28.1], [0.04, 2.37, 28.8], [4.76, 4.6, 29.47], [1.88, 0.09, 29.47], [3.31, 7.07, 50.47], [-0.01, 7.07, 48.99], [3.31, 8.64, 49.28], [5.39, 8.64, 49.28], [1.22, 8.64, 49.26], [3.32, 7.07, 47.82], [-0.02, 7.07, 47.0], [3.31, 7.07, 45.76], [-0.02, 8.64, 45.66], [2.0, 8.64, 45.71], [4.61, 8.64, 45.7], [-0.01, 7.07, 44.39], [3.31, 7.07, 43.65], [-0.01, 7.07, 42.32], [3.31, 8.64, 42.32], [5.34, 8.63, 42.32], [1.28, 8.65, 42.32], [3.31, 7.07, 41.0], [-0.01, 7.07, 40.26], [3.31, 7.07, 38.93], [-0.01, 8.64, 38.93], [2.02, 8.63, 38.93], [4.6, 8.65, 38.93], [-0.01, 7.07, 37.6], [3.31, 7.07, 36.86], [-0.01, 7.07, 35.49], [3.31, 8.58, 35.52], [5.34, 8.64, 35.53], [1.27, 8.65, 35.51], [3.31, 7.07, 34.19], [-0.02, 7.07, 33.37], [3.31, 7.07, 31.04], [6.59, 8.63, 32.01], [2.03, 8.7, 31.69], [4.55, 8.61, 31.84], [-0.02, 7.07, 30.65], [3.33, 0.8, 50.47], [0.01, 0.8, 48.99], [3.33, 2.36, 49.28], [5.42, 2.36, 49.28], [1.24, 2.37, 49.26], [3.34, 0.79, 47.82], [0.0, 0.8, 47.0], [3.33, 0.8, 45.76], [0.0, 2.36, 45.66], [2.02, 2.36, 45.71], [4.63, 2.37, 45.7], [0.01, 0.8, 44.39], [3.33, 0.8, 43.65], [0.01, 0.8, 42.32], [3.33, 2.36, 42.32], [5.36, 2.36, 42.32], [1.3, 2.37, 42.32], [3.33, 0.8, 41.0], [0.01, 0.8, 40.26], [3.33, 0.8, 38.93], [0.01, 2.36, 38.93], [2.04, 2.36, 38.93], [4.62, 2.37, 38.93], [0.01, 0.8, 37.6], [3.33, 0.8, 36.86], [0.01, 0.79, 35.54], [3.33, 2.36, 35.62], [5.36, 2.37, 35.48], [1.3, 2.36, 35.47], [3.33, 0.8, 34.26], [6.61, 0.74, 33.43], [3.39, 0.76, 32.3], [-0.0, 2.37, 32.16], [2.06, 2.34, 32.09], [4.59, 2.39, 32.07], [0.08, 0.89, 30.74], [3.32, 3.93, 50.47], [-0.0, 3.93, 48.99], [3.32, 5.5, 49.28], [5.4, 5.5, 49.28], [1.23, 5.5, 49.26], [3.33, 3.93, 47.82], [-0.01, 3.93, 47.0], [3.32, 3.93, 45.76], [-0.01, 5.5, 45.66], [2.01, 5.5, 45.71], [4.62, 5.5, 45.7], [0.0, 3.93, 44.39], [3.32, 3.93, 43.65], [0.0, 3.93, 42.32], [3.32, 5.5, 42.32], [5.35, 5.49, 42.32], [1.29, 5.51, 42.32], [3.32, 3.93, 41.0], [-0.0, 3.93, 40.26], [3.32, 3.93, 38.93], [-0.0, 5.5, 38.93], [2.03, 5.49, 38.93], [4.61, 5.51, 38.93], [0.0, 3.93, 37.6], [3.32, 3.93, 36.86], [0.0, 3.94, 35.54], [3.32, 5.56, 35.52], [5.35, 5.49, 35.52], [1.28, 5.5, 35.52], [3.33, 3.93, 34.27], [0.03, 3.99, 33.43], [3.26, 3.97, 32.31], [0.03, 5.51, 32.01], [2.06, 5.53, 31.84], [4.59, 5.43, 31.69], [6.57, 3.83, 30.74]], "largest_force_eV_per_A": 0.062}, "notes_on_the_results": {"warnings": ["Ca₃GeO's bare levels, and so the dipole, are those of its partly filled plane, and may be far from a real surface's. So may the line-up, where the crystals hardly bond.", "In r²SCAN's narrower gaps the two crystals' bands overlap, so charge that passes between them may make the offsets too small."]}, "run_times": ["structure search with the learned potential PET-MAD and D3 (178 atoms): 579 s on 16 vCPUs (AMD EPYC).", "r²SCAN+rVV10 potentials and edges of a bulk crystal in our DFT code, 2 runs (6 to 10 atoms): 6 to 11 s each on 16 vCPUs (AMD EPYC, Intel Xeon).", "HSE06 band edges of a bulk crystal in our DFT code, 2 runs (6 to 10 atoms): 5 to 8 s each on 16 vCPUs (AMD EPYC).", "r²SCAN+rVV10 relaxation of a slab in our DFT code, 3 runs (108 to 178 atoms): 118 to 1,067 s each on 16 vCPUs (AMD EPYC, Intel Xeon).", "r²SCAN+rVV10 single point of a slab in our DFT code, 3 runs (108 to 178 atoms): 66 to 298 s each on 16 vCPUs (AMD EPYC, Intel Xeon).", "r²SCAN+rVV10 relaxation of a slab in our DFT code, 2 runs (70 atoms): 300 to 306 s each on 16 vCPUs (AMD EPYC).", "r²SCAN+rVV10 single point of a slab in our DFT code, 2 runs (70 atoms): 131 to 150 s each on 16 vCPUs (AMD EPYC)."]}